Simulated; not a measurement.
{"material": "Pnma MoO₃(100) on P4/nmm LaCuOS(102)", "family": "junctions of semiconductors and insulators", "design": {"substrate": "LaCuOS", "film": "MoO3", "fit": 1}, "method": "One abrupt interface between two stoichiometric slabs in vacuum, at 0 K, with the film strained to the substrate. Indices are on the axes of each space group's standard setting. Each crystal was relaxed beforehand in r²SCAN+rVV10 in VASP. The learned potential PET-MAD ranked its faces and endings, and with D3 chose the arrangement, and but for magnetic metals and some other magnets set the film's thinning and inner displacements and each slab's far face, which DFT holds as they are. r²SCAN+rVV10 in our DFT code (PAW, 480 eV, dipole correction) relaxed up to 6 Å on each side of the interface, and the same atoms of each slab alone, for up to three pairs of endings. The values are those of the pair with the highest work of separation less the cost of its two cuts, which is the potential's less what the bare slabs gain in DFT. Band edges are those of the unstrained bulk crystals in HSE06, plus any spin–orbit shift from r²SCAN in VASP, lined up by the atoms' potentials in each slab's middle, and followed to the interface along any field there.", "check_against_measurements": {"summary": "The valence offsets were compared with published measurements on 103 pairs, whatever face was measured, and the conduction offsets on 40, many of them derived from measured gaps. They were 0.91 and 0.93 eV off (root mean square). Half of the valence offsets were within 0.38 eV, but 19 missed by over 1 eV, and the worst by 3.9 eV. Sorted afterwards, those with a face that is said to be made neutral by a partly filled plane, or with a warning of a field, did no better than predicting no change, and those with a gap of over 6 eV were about 1.2 eV off. The work and the dipole are unchecked. About a fifth of the library was added after this comparison: most of its magnets, ordered alloys and semimetals, every crystal of over 24 atoms, and those with Pr, Nd or a noble gas.", "properties": {"valence offset": {"bar": "missed, with a mean error in a change of 0.92 eV, against a bar of 0.35 and 1.76 for predicting no change", "least_change_taken_as_resolved": "0.95 eV"}, "conduction offset": {"bar": "missed, with a mean error in a change of 0.70 eV, against a bar of 0.35 and 1.42 for predicting no change", "least_change_taken_as_resolved": "0.95 eV"}}}, "warnings": ["Nothing tests how far the two crystals would react in time, or whether this interface could be grown. Other faces, endings or oxygen contents can give very different values."], "caution": "Some of these results are doubtful; see the notes after them.", "substrate": {"formula": "LaCuOS", "space_group": "P4/nmm", "lattice_lengths_A": [3.965, 3.965, 8.464], "face": "(102)", "cells_in_the_ending": 1, "outer_planes_before_relaxing": "CuO, LaS at 0.6 Å, LaS at 0.9 Å, CuO at 1.4 Å", "on_the_relaxed_bare_face": "each element's outermost atom lies at a depth of 0.0 Å for O, 0.6 Å for Cu, 0.6 Å for S and 0.7 Å for La", "hse06_gap_eV": 2.86, "r2scan_rvv10_gap_without_spin_orbit_coupling_eV": 1.91, "spin_orbit_coupling_included": true, "bare_ionisation_energy_eV": 4.62, "bare_electron_affinity_eV": 1.76}, "film": {"formula": "MoO3", "space_group": "Pnma", "lattice_lengths_A": [13.616, 3.687, 3.901], "face": "(100)", "cells_in_the_ending": 1, "outer_planes_before_relaxing": "O, MoO at 1.8 Å, O at 2.2 Å", "on_the_relaxed_bare_face": "each element's outermost atom lies at a depth of 0.0 Å for O and 1.7 Å for Mo", "note": "The lattice lengths are the unstrained crystal's, and the bare levels the strained film's.", "hse06_gap_eV": 3.2, "r2scan_rvv10_gap_without_spin_orbit_coupling_eV": 2.25, "spin_orbit_coupling_included": true, "bare_ionisation_energy_eV": 9.55, "bare_electron_affinity_eV": 6.34}, "fit": "3 cells of MoO₃(100) on 1 of LaCuOS(102), with [001] along [010], in 46.0 Å² and 128 atoms; the film is strained by +4.9% and +1.6% in the plane and −3.3% along its normal", "values": {"valence_offset_eV": -2.54, "conduction_offset_eV": -2.2, "work_of_separation_J_per_m2": 0.87, "shortest_distance_across_A": 2.47, "interface_dipole_eV": 2.39, "alignment": "staggered (type II), with the lower conduction edge in MoO₃ and the higher valence edge in LaCuOS"}, "standard_errors": {"valence_offset_eV": 0.2, "conduction_offset_eV": 0.2, "interface_dipole_eV": 0.2}, "definitions": {"valence_offset_eV": "The film's valence edge less the substrate's.", "conduction_offset_eV": "The film's conduction edge less the substrate's.", "work_of_separation_J_per_m2": "The energy to part the interface into two relaxed slabs, with the film still strained.", "shortest_distance_across_A": "The shortest distance between an atom of the substrate and one of the film.", "interface_dipole_eV": "How far joining raises the film's levels against the substrate's, from where a common vacuum level puts them.", "standard_errors": "Rough allowances for tied endings, a field in a slab, charge in r²SCAN's bands or a semimetal's gap on the k-mesh. They aren't statistical, and leave out the method's own error."}, "search": ["the learned potential PET-MAD, with D3's dispersion, relaxed 32 placings, and has a work of separation of 1.11 J/m² for this one", "LaCuOS ends, before relaxing and in one cell of its face, in CuO, LaS at 0.6 Å, LaS at 0.9 Å, CuO at 1.4 Å", "MoO₃ ends, before relaxing and in one cell of its face, in O, MoO at 1.8 Å, O at 2.2 Å"], "other_endings": [], "bonding": "shortest distance across 2.47 Å (O–La, the film's atom first); contacts within 1.17 times their covalent radii and 0.7 Å of both atoms' shortest: O–La 6.5 per nm² at 2.47–2.79 Å", "structure": {"cell_A": [[3.965, 0.0, 0.0], [0.0, 11.598, 0.0], [0.0, 0.0, 53.76]], "symbols": "Cu O S La La S Cu O Cu O S La La S Cu O Cu O S La La S Cu O Cu O S La La S Cu O Cu O S La La S Cu O Cu O S La La S Cu O Cu O S La La S Cu O O Mo O O O O Mo O O Mo O O O O Mo O O Mo O O O O Mo O O Mo O O O O Mo O O Mo O O O O Mo O O Mo O O O O Mo O O Mo O O O O Mo O O Mo O O O O Mo O O Mo O O O O Mo O", "substrate_atoms": 56, "positions_from_the_learned_potential_A": [[0.0, 7.12, 7.62], [3.96, 1.16, 7.04], [0.0, 9.42, 7.64], [3.96, 3.4, 7.73], [1.98, 0.24, 7.83], [1.99, 5.98, 7.9], [1.98, 8.5, 8.63], [1.98, 2.49, 8.51], [0.0, 9.7, 9.99], [3.96, 3.83, 9.97], [0.01, 0.43, 10.49], [3.96, 6.14, 10.57], [1.98, 2.91, 10.87], [1.99, 8.67, 10.97], [1.98, 11.01, 11.39], [1.98, 5.19, 11.42], [0.0, 0.76, 12.86], [0.0, 6.56, 12.86], [0.0, 3.1, 13.39], [0.0, 8.83, 13.44], [1.98, 5.63, 13.73], [1.98, 11.37, 13.78], [1.98, 2.11, 14.31], [1.98, 7.91, 14.31], [0.0, 3.47, 15.75], [0.0, 9.27, 15.75], [0.0, 5.81, 16.28], [0.0, 11.54, 16.34], [1.98, 8.34, 16.62], [1.98, 2.48, 16.68], [1.98, 4.82, 17.2], [1.98, 10.62, 17.2], [0.0, 6.18, 18.65], [0.0, 0.38, 18.65], [0.0, 8.52, 19.17], [0.0, 2.66, 19.23], [1.98, 11.05, 19.51], [1.98, 5.19, 19.57], [1.98, 7.53, 20.09], [1.98, 1.73, 20.09], [0.0, 8.87, 21.57], [0.0, 3.13, 21.5], [0.0, 11.2, 21.95], [0.0, 5.37, 22.24], [1.98, 2.19, 22.41], [1.99, 7.86, 22.43], [1.98, 10.2, 22.92], [1.99, 4.44, 23.06], [0.01, 11.45, 24.39], [0.01, 5.8, 24.51], [0.0, 2.28, 24.85], [0.01, 8.07, 25.19], [1.99, 4.94, 25.45], [1.99, 10.51, 25.21], [1.98, 1.2, 25.35], [2.0, 7.16, 25.9], [0.18, 10.66, 46.72], [0.41, 10.67, 45.06], [2.14, 10.66, 44.89], [0.14, 8.72, 44.6], [0.05, 10.66, 42.82], [2.02, 8.72, 42.54], [3.74, 8.72, 42.36], [3.96, 8.72, 40.7], [1.98, 10.66, 40.14], [1.77, 10.66, 38.47], [0.05, 10.7, 38.3], [2.05, 8.74, 38.01], [2.13, 10.64, 36.23], [0.16, 8.69, 35.95], [2.4, 8.76, 35.77], [2.19, 8.74, 34.11], [0.21, 10.69, 33.55], [0.42, 10.69, 31.9], [2.15, 10.66, 31.7], [0.14, 8.7, 31.36], [0.03, 10.67, 29.68], [2.0, 8.75, 29.35], [3.72, 8.85, 29.22], [0.02, 8.89, 27.53], [0.18, 6.79, 46.72], [0.41, 6.8, 45.06], [2.14, 6.79, 44.89], [0.14, 4.86, 44.6], [0.05, 6.79, 42.82], [2.02, 4.86, 42.54], [3.74, 4.86, 42.36], [3.96, 4.86, 40.7], [1.98, 6.79, 40.14], [1.77, 6.79, 38.47], [0.05, 6.83, 38.3], [2.05, 4.87, 38.01], [2.13, 6.78, 36.23], [0.16, 4.82, 35.95], [2.4, 4.89, 35.77], [2.19, 4.88, 34.11], [0.21, 6.82, 33.55], [0.42, 6.81, 31.91], [2.14, 6.79, 31.67], [0.14, 4.89, 31.31], [0.02, 6.77, 29.44], [2.01, 4.86, 29.22], [3.74, 4.94, 29.13], [0.03, 4.79, 27.4], [0.18, 2.92, 46.72], [0.41, 2.93, 45.06], [2.14, 2.93, 44.89], [0.14, 0.99, 44.6], [0.05, 2.92, 42.82], [2.02, 0.99, 42.54], [3.74, 0.99, 42.36], [3.96, 0.99, 40.7], [1.98, 2.93, 40.14], [1.77, 2.93, 38.47], [0.05, 2.96, 38.3], [2.05, 1.01, 38.01], [2.13, 2.91, 36.23], [0.16, 0.96, 35.95], [2.4, 1.02, 35.77], [2.19, 1.01, 34.11], [0.21, 2.95, 33.55], [0.4, 2.95, 31.9], [2.14, 2.97, 31.69], [0.15, 1.02, 31.42], [0.05, 2.95, 29.6], [2.01, 1.03, 29.37], [3.74, 1.08, 29.22], [0.03, 0.92, 27.56]], "relaxed_positions_A": [[0.0, 7.12, 7.62], [3.96, 1.16, 7.04], [0.0, 9.42, 7.64], [3.96, 3.4, 7.73], [1.98, 0.24, 7.83], [1.99, 5.98, 7.9], [1.98, 8.5, 8.63], [1.98, 2.49, 8.51], [0.0, 9.7, 9.99], [3.96, 3.83, 9.97], [0.01, 0.43, 10.49], [3.96, 6.14, 10.57], [1.98, 2.91, 10.87], [1.99, 8.67, 10.97], [1.98, 11.01, 11.39], [1.98, 5.19, 11.42], [0.0, 0.76, 12.86], [0.0, 6.56, 12.86], [0.0, 3.1, 13.39], [0.0, 8.83, 13.44], [1.98, 5.63, 13.73], [1.98, 11.37, 13.78], [1.98, 2.11, 14.31], [1.98, 7.91, 14.31], [0.0, 3.47, 15.75], [0.0, 9.27, 15.75], [0.0, 5.81, 16.28], [0.0, 11.54, 16.34], [1.98, 8.34, 16.62], [1.98, 2.48, 16.68], [1.98, 4.82, 17.2], [1.98, 10.62, 17.2], [0.0, 6.18, 18.65], [0.0, 0.38, 18.65], [0.0, 8.52, 19.17], [0.0, 2.66, 19.23], [1.98, 11.05, 19.51], [1.98, 5.19, 19.57], [1.98, 7.53, 20.09], [1.98, 1.73, 20.09], [0.0, 8.85, 21.56], [0.0, 3.11, 21.53], [0.0, 11.17, 22.0], [0.0, 5.36, 22.26], [1.99, 2.19, 22.41], [1.99, 7.86, 22.45], [1.99, 10.17, 22.97], [1.99, 4.43, 23.1], [0.01, 11.47, 24.43], [0.01, 5.77, 24.56], [0.01, 2.23, 24.92], [0.01, 8.03, 25.24], [1.99, 4.91, 25.49], [1.99, 10.51, 25.24], [2.0, 1.19, 25.45], [1.99, 7.13, 25.95], [0.09, 10.56, 46.7], [0.32, 10.57, 45.05], [2.05, 10.56, 44.88], [0.05, 8.63, 44.58], [-0.05, 10.56, 42.8], [1.93, 8.63, 42.53], [3.65, 8.63, 42.34], [3.86, 8.62, 40.69], [1.89, 10.56, 40.12], [1.68, 10.56, 38.46], [-0.05, 10.6, 38.28], [1.95, 8.64, 38.0], [2.04, 10.55, 36.21], [0.07, 8.59, 35.94], [2.31, 8.66, 35.76], [2.09, 8.65, 34.1], [0.12, 10.59, 33.54], [0.36, 10.6, 31.88], [2.08, 10.59, 31.73], [0.08, 8.64, 31.44], [-0.07, 10.56, 29.74], [1.91, 8.67, 29.4], [3.63, 8.66, 29.28], [-0.07, 8.76, 27.6], [0.09, 6.69, 46.7], [0.32, 6.7, 45.05], [2.05, 6.69, 44.88], [0.05, 4.76, 44.58], [-0.05, 6.69, 42.8], [1.93, 4.76, 42.53], [3.65, 4.76, 42.34], [3.86, 4.76, 40.69], [1.89, 6.7, 40.12], [1.68, 6.69, 38.46], [-0.05, 6.73, 38.28], [1.95, 4.78, 38.0], [2.04, 6.68, 36.21], [0.07, 4.72, 35.94], [2.31, 4.79, 35.76], [2.09, 4.78, 34.1], [0.12, 6.72, 33.54], [0.35, 6.71, 31.88], [2.07, 6.7, 31.71], [0.09, 4.78, 31.35], [-0.07, 6.76, 29.65], [1.98, 4.8, 29.26], [3.79, 4.78, 29.17], [0.01, 4.77, 27.44], [0.09, 2.83, 46.7], [0.32, 2.84, 45.05], [2.05, 2.83, 44.88], [0.05, 0.89, 44.58], [-0.05, 2.83, 42.8], [1.93, 0.89, 42.53], [3.65, 0.89, 42.34], [3.86, 0.89, 40.69], [1.89, 2.83, 40.12], [1.68, 2.83, 38.46], [-0.05, 2.87, 38.28], [1.95, 0.91, 38.0], [2.04, 2.81, 36.21], [0.07, 0.86, 35.94], [2.31, 0.93, 35.76], [2.09, 0.91, 34.1], [0.12, 2.85, 33.54], [0.34, 2.86, 31.88], [2.07, 2.87, 31.7], [0.09, 0.94, 31.44], [-0.09, 2.84, 29.6], [1.92, 0.89, 29.38], [3.68, 0.93, 29.23], [-0.08, 0.8, 27.56]], "largest_force_eV_per_A": 0.074}, "notes_on_the_results": {"warnings": ["The slab of LaCuOS carries a field, by which its levels are put 0.24 eV higher at the interface than in its middle. The values are less sure for that.", "In r²SCAN's narrower gaps the two crystals' bands overlap, so charge that passes between them may make the offsets too small."]}, "run_times": ["structure search with the learned potential PET-MAD and D3 (128 atoms): 425 s on 16 vCPUs (AMD EPYC).", "r²SCAN+rVV10 potentials and edges of a bulk crystal in our DFT code, 2 runs (8 to 16 atoms): 4 to 6 s each on 16 vCPUs (AMD EPYC).", "HSE06 band edges of a bulk crystal in our DFT code, 2 runs (8 to 16 atoms): 9 to 13 s each on 16 vCPUs (AMD EPYC, Intel Xeon).", "r²SCAN+rVV10 relaxation of a slab in our DFT code, 3 runs (56 to 128 atoms): 56 to 1,259 s each on 16 vCPUs (AMD EPYC, Intel Xeon).", "r²SCAN+rVV10 single point of a slab in our DFT code, 3 runs (56 to 128 atoms): 32 to 265 s each on 16 vCPUs (Intel Xeon)."]}